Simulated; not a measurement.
{"material": "P6₃/mmc Zr(0001) on F-43m GaSb(111)A", "family": "metals on semiconductors and insulators", "design": {"substrate": "GaSb", "film": "Zr", "fit": 1}, "method": "One abrupt interface between two stoichiometric slabs in vacuum, at 0 K, with the film strained to the substrate. Indices are on the axes of each space group's standard setting. Each crystal was relaxed beforehand in r²SCAN+rVV10 in VASP. The learned potential PET-MAD ranked its faces and endings, and with D3 chose the arrangement, and but for magnetic metals and some other magnets set the film's thinning and inner displacements and each slab's far face, which DFT holds as they are. r²SCAN+rVV10 in our DFT code (PAW, 480 eV, dipole correction) relaxed up to 6 Å on each side of the interface, and the same atoms of each slab alone, for up to three pairs of endings. The values are those of the pair with the highest work of separation less the cost of its two cuts, which is the potential's less what the bare slabs gain in DFT. Band edges are those of the unstrained bulk crystals in HSE06, plus any spin–orbit shift from r²SCAN in VASP, lined up by the atoms' potentials in each slab's middle, and followed to the interface along any field there.", "check_against_measurements": {"summary": "The barriers were compared with published measurements on 249 pairs, whatever face was measured and with a pair's two barriers related by its measured gap, and were 0.45 eV off for electrons and 0.53 for holes (root mean square), with the largest misses on wide gaps. Their differences between two substrates under one metal beat predicting none, though for electrons only narrowly without the gaps of over 5 eV, but those between two metals on one substrate didn't: they were 0.44 eV off against 0.38, though 70% of those measured at 0.2 eV or more had the right sign. The works were compared with those of 62 pairs, mostly from liquid drops on ceramics or glass and then raised by 28% (the median by which the solid metals' calculated surface energies exceed their liquids' measured surface tensions), and were 0.76 J/m² too high on average, most of all on nitrides, SiC and diamond, and their differences were worse than predicting none (1.04 against 0.54 J/m²). The dipole is unchecked. Where two metals' barriers were calculated to differ by 0.65 eV or more, the measured difference was typically a third of that, so a ranking of metals is the calculation's, and may not hold in real contacts. The 25 electron barriers that were calculated at 0.6 eV or less, with 1.5 eV or more for holes, were 0.5 eV too low on average. About a fifth of the library was added after this comparison: most of its magnets, ordered alloys and semimetals, every crystal of over 24 atoms, and those with Pr, Nd or a noble gas. Eleven electron barriers with those metals, seven of them Cr's, were then 0.77 eV off, or 0.43 without Cr on BN, which was 2.2 eV too low. Three more were stopped unfinished.", "properties": {"electron barrier": {"bar": "missed, with an error in a change of substrate of 0.63 eV, against a bar of 0.40 and 1.31 for predicting no change", "least_change_taken_as_resolved": "0.65 eV"}, "hole barrier": {"bar": "missed, with an error in a change of substrate of 0.80 eV, against a bar of 0.40 and 1.71 for predicting no change", "least_change_taken_as_resolved": "0.8 eV"}}, "failed": {"a barrier's change between two metals on one substrate": "an error of 0.44 eV, against a bar of 0.40 and 0.38 for predicting no change", "work of separation": "an error in a change of 1.04 J/m², against a bar of 0.45 and 0.54 for predicting no change"}}, "known_limit": "Against measurements of liquid metals on crystals with a gap, this method's works of separation did worse than predicting no change. They are those of ideal, clean faces, and can be many times the measured ones, above all on diamond, SiC and nitrides. Our DFT code often warns that a k-mesh, which is shifted off Γ, lacks the crystal's symmetry. For 107 bulk crystals with that warning, the HSE06 gaps were within 0.1 eV of VASP's. Its effect on the slabs is untested.", "warnings": ["Nothing tests how far the two crystals would react in time, or whether this interface could be grown. Other faces, endings or oxygen contents can give very different values."], "caution": "Some of these results are doubtful; see the notes after them.", "substrate": {"formula": "GaSb", "space_group": "F-43m", "lattice_lengths_A": [6.11, 6.11, 6.11], "face": "(111)A", "cells_in_the_ending": 4, "outer_planes_before_relaxing": "Ga₃, Sb₄ at 0.9 Å", "on_the_relaxed_bare_face": "each element's outermost atom lies at a depth of 0.0 Å for Ga and 0.0 Å for Sb", "hse06_gap_eV": 0.61, "r2scan_rvv10_gap_without_spin_orbit_coupling_eV": 0.49, "spin_orbit_coupling_included": true, "bare_ionisation_energy_eV": 4.17, "bare_electron_affinity_eV": 3.56}, "film": {"formula": "Zr", "space_group": "P6_3/mmc", "lattice_lengths_A": [3.236, 3.236, 5.14], "face": "(0001)", "cells_in_the_ending": 1, "outer_planes_before_relaxing": "Zr, Zr at 2.6 Å", "note": "The lattice lengths are the unstrained crystal's, and the bare levels the strained film's.", "bare_work_function_eV": 4.37}, "fit": "7 cells of Zr(0001) on 4 of GaSb(111)A, with [1-540] along [10-1], in 64.7 Å² and 91 atoms; the film is strained by +0.9% and +0.9% in the plane and −0.5% along its normal", "values": {"electron_barrier_eV": 0.46, "hole_barrier_eV": 0.16, "work_of_separation_J_per_m2": 2.55, "shortest_distance_across_A": 2.73, "interface_dipole_eV": 0.36}, "standard_errors": {}, "definitions": {"electron_barrier_eV": "The substrate's conduction edge less the Fermi level.", "hole_barrier_eV": "The Fermi level less the substrate's valence edge.", "work_of_separation_J_per_m2": "The energy to part the interface into two relaxed slabs, with the film still strained.", "shortest_distance_across_A": "The shortest distance between an atom of the substrate and one of the film.", "interface_dipole_eV": "How far joining raises the film's levels against the substrate's, from where a common vacuum level puts them."}, "search": ["the learned potential PET-MAD, with D3's dispersion, relaxed 32 placings of 2 pairs of endings, and has a work of separation of 2.61 J/m² for this one", "GaSb(111)A is made neutral by a partly filled outer plane, and ends, before relaxing and in 4 cells of its face, in Ga₃, Sb₄ at 0.9 Å", "Zr ends, before relaxing and in one cell of its face, in Zr, Zr at 2.6 Å"], "other_endings": ["in the same DFT with GaSb ending in Sb, Ga₄ at 2.6 Å, which ranks 0.31 J/m² behind: electron barrier 0.21 eV, hole barrier 0.40 eV, dipole +0.14 eV and work of separation 2.37 J/m², with a bare ionisation energy of 4.64 eV for GaSb and Zr–Sb nearest across (its joined cell's furthest atom, of Sb, moved 1.83 Å; less sure, for a field in a slab, a rearranged joined cell and a rearranged bare slab)"], "bonding": "shortest distance across 2.73 Å (Zr–Ga, the film's atom first); contacts within 1.17 times their covalent radii and 0.7 Å of both atoms' shortest: Zr–Ga 13.9 per nm² at 2.73–3.30 Å, Zr–Sb 15.5 per nm² at 2.94–3.42 Å", "structure": {"cell_A": [[8.64, 0.0, 0.0], [-4.32, 7.483, 0.0], [0.0, 0.0, 48.0]], "symbols": "Ga Sb Sb Sb Sb Ga Ga Ga Ga Sb Sb Sb Sb Ga Ga Ga Ga Sb Sb Sb Sb Ga Ga Ga Ga Sb Sb Sb Sb Ga Ga Ga Ga Sb Sb Sb Sb Ga Ga Ga Ga Sb Sb Sb Sb Ga Ga Ga Ga Sb Sb Sb Sb Ga Ga Ga Zr Zr Zr Zr Zr Zr Zr Zr Zr Zr Zr Zr Zr Zr Zr Zr Zr Zr Zr Zr Zr Zr Zr Zr Zr Zr Zr Zr Zr Zr Zr Zr Zr Zr Zr", "substrate_atoms": 56, "positions_from_the_learned_potential_A": [[6.5, 1.23, 6.51], [2.17, 6.34, 7.9], [4.43, 2.43, 7.89], [-2.15, 6.23, 7.63], [-0.08, 2.44, 7.9], [-4.19, 7.41, 8.82], [-2.15, 3.88, 8.82], [-0.11, 7.41, 8.82], [2.17, 3.74, 8.47], [-4.31, 7.48, 11.46], [-2.16, 3.75, 11.46], [-0.01, 7.48, 11.46], [2.16, 3.74, 11.28], [2.16, 1.25, 12.29], [-0.0, 4.99, 12.29], [6.48, 1.25, 12.29], [4.32, 4.99, 12.29], [2.16, 1.25, 14.94], [-0.0, 4.99, 14.94], [6.48, 1.25, 14.94], [4.32, 4.99, 14.94], [4.32, 2.49, 15.82], [2.16, 6.24, 15.82], [0.0, 2.49, 15.82], [-2.16, 6.24, 15.82], [4.32, 2.49, 18.46], [2.16, 6.24, 18.46], [0.0, 2.49, 18.46], [-2.16, 6.24, 18.46], [-2.16, 3.74, 19.35], [-0.0, 0.0, 19.35], [2.16, 3.74, 19.35], [4.32, 0.0, 19.35], [-2.16, 3.74, 21.99], [-0.0, 0.0, 21.99], [2.16, 3.74, 21.99], [4.32, 0.0, 21.99], [-0.0, 4.99, 22.87], [2.16, 1.25, 22.87], [4.32, 4.99, 22.87], [6.48, 1.25, 22.87], [-0.02, 4.96, 25.48], [2.21, 1.26, 25.5], [4.28, 5.05, 25.53], [6.46, 1.12, 25.62], [2.07, 6.09, 26.66], [4.35, 2.56, 26.35], [-2.14, 6.23, 26.34], [0.0, 2.46, 26.28], [3.96, 7.19, 29.02], [4.39, 2.97, 29.04], [-1.44, 6.96, 28.89], [0.44, 2.73, 28.92], [-1.76, 4.27, 29.27], [5.53, 0.38, 29.43], [1.8, 5.33, 29.04], [1.92, 3.6, 41.49], [2.54, 1.82, 39.07], [1.92, 3.6, 36.47], [2.46, 1.83, 33.98], [2.09, 3.57, 31.26], [-0.55, 5.74, 41.49], [0.07, 3.96, 39.07], [-0.54, 5.74, 36.47], [0.09, 3.94, 33.81], [-0.44, 5.72, 31.34], [-1.17, 2.53, 41.49], [8.1, 0.75, 39.07], [-1.16, 2.53, 36.47], [8.09, 0.75, 33.92], [-1.31, 2.43, 31.31], [1.3, 0.39, 41.49], [-2.4, 6.1, 39.07], [1.31, 0.4, 36.47], [-2.39, 6.15, 33.83], [1.29, 0.56, 31.31], [5.0, 4.67, 41.49], [5.63, 2.89, 39.07], [5.01, 4.67, 36.47], [5.65, 2.97, 33.88], [5.04, 4.85, 31.28], [4.39, 1.46, 41.49], [0.69, 7.17, 39.07], [4.39, 1.47, 36.47], [0.67, 7.14, 34.01], [4.29, 1.44, 31.62], [2.54, 6.81, 41.49], [3.16, 5.03, 39.07], [2.54, 6.81, 36.47], [3.19, 4.94, 33.93], [2.51, 6.73, 31.56]], "relaxed_positions_A": [[6.5, 1.23, 6.51], [2.17, 6.34, 7.9], [4.43, 2.43, 7.89], [-2.15, 6.23, 7.63], [-0.08, 2.44, 7.9], [-4.19, 7.41, 8.82], [-2.15, 3.88, 8.82], [-0.11, 7.41, 8.82], [2.17, 3.74, 8.47], [-4.31, 7.48, 11.46], [-2.16, 3.75, 11.46], [-0.01, 7.48, 11.46], [2.16, 3.74, 11.28], [2.16, 1.25, 12.29], [0.0, 4.99, 12.29], [6.48, 1.25, 12.29], [4.32, 4.99, 12.29], [2.16, 1.25, 14.94], [0.0, 4.99, 14.94], [6.48, 1.25, 14.94], [4.32, 4.99, 14.94], [4.32, 2.49, 15.82], [2.16, 6.24, 15.82], [0.0, 2.49, 15.82], [-2.16, 6.24, 15.82], [4.32, 2.49, 18.46], [2.16, 6.24, 18.46], [0.0, 2.49, 18.46], [-2.16, 6.24, 18.46], [-2.16, 3.74, 19.35], [0.0, 0.0, 19.35], [2.16, 3.74, 19.35], [4.32, 0.0, 19.35], [-2.16, 3.74, 21.99], [0.0, 0.0, 21.99], [2.16, 3.74, 21.99], [4.32, 0.0, 21.99], [0.0, 4.99, 22.87], [2.16, 1.25, 22.87], [4.32, 4.99, 22.87], [6.48, 1.25, 22.87], [-0.04, 4.92, 25.46], [2.21, 1.23, 25.49], [4.24, 5.03, 25.52], [6.45, 1.09, 25.62], [2.04, 6.05, 26.67], [4.35, 2.54, 26.38], [-2.18, 6.21, 26.32], [-0.0, 2.42, 26.28], [3.89, 7.36, 29.1], [4.32, 2.91, 29.11], [-1.56, 6.86, 28.88], [0.5, 2.81, 28.92], [-1.83, 4.2, 29.26], [5.37, 0.36, 29.55], [1.9, 5.35, 29.06], [1.96, 3.65, 41.54], [2.58, 1.87, 39.13], [1.96, 3.65, 36.53], [2.45, 1.88, 34.05], [2.07, 3.63, 31.32], [-0.51, 5.79, 41.54], [0.11, 4.01, 39.13], [-0.51, 5.79, 36.53], [0.15, 3.98, 33.87], [-0.44, 5.75, 31.36], [-1.13, 2.58, 41.54], [8.13, 0.8, 39.13], [-1.12, 2.58, 36.53], [8.11, 0.8, 33.98], [-1.24, 2.49, 31.38], [1.34, 0.44, 41.54], [-2.36, 6.15, 39.13], [1.35, 0.45, 36.53], [-2.39, 6.17, 33.87], [1.35, 0.59, 31.39], [5.04, 4.72, 41.54], [5.67, 2.94, 39.13], [5.05, 4.72, 36.53], [5.74, 3.03, 33.97], [5.04, 4.86, 31.33], [4.43, 1.51, 41.54], [0.73, 7.22, 39.13], [4.43, 1.52, 36.53], [0.67, 7.13, 34.09], [4.36, 1.52, 31.8], [2.57, 6.86, 41.54], [3.2, 5.08, 39.13], [2.58, 6.86, 36.53], [3.24, 4.93, 33.96], [2.51, 6.79, 31.65]], "largest_force_eV_per_A": 0.059}, "notes_on_the_results": {"warnings": ["The slab of GaSb carries a field, by which its levels are put 0.16 eV lower at the interface than in its middle. The values are less sure for that.", "Alone, the slab of GaSb has states deep in its gap, as a face that isn't fully reconstructed does. Its bare levels, the dipole and the work may therefore be far from a real surface's, and so may the line-up where the crystals hardly bond.", "The joined cell has rearranged, moving an atom of Sb in GaSb by 2.1 Å, and another search could end elsewhere."]}, "run_times": ["structure search with the learned potential PET-MAD and D3 (91 atoms): 314 s on 16 vCPUs (AMD EPYC).", "r²SCAN+rVV10 potentials and edges of a bulk crystal in our DFT code (2 atoms): 4 s on 16 vCPUs (AMD EPYC).", "HSE06 band edges of a bulk crystal in our DFT code (2 atoms): 8 s on 16 vCPUs (AMD EPYC).", "r²SCAN+rVV10 relaxation of a slab in our DFT code, 4 runs (56 to 91 atoms): 57 to 323 s each on 16 vCPUs (AMD EPYC, Intel Xeon).", "r²SCAN+rVV10 single point of a slab in our DFT code, 4 runs (56 to 91 atoms): 53 to 237 s each on 16 vCPUs (AMD EPYC, Intel Xeon).", "r²SCAN+rVV10 relaxation of a slab in our DFT code (35 atoms): 101 s on 16 vCPUs (Intel Xeon).", "r²SCAN+rVV10 single point of a slab in our DFT code (35 atoms): 83 s on 16 vCPUs (Intel Xeon)."]}